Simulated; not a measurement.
{"material": "Fm-3m Co(111) on Fm-3m K₂S(111)", "family": "metals on semiconductors and insulators", "design": {"substrate": "K2S", "film": "Co Fm-3m", "fit": 1}, "method": "One abrupt interface between two stoichiometric slabs in vacuum, at 0 K, with the film strained to the substrate. Indices are on the axes of each space group's standard setting. Each crystal was relaxed beforehand in r²SCAN+rVV10 in VASP. The learned potential PET-MAD ranked its faces and endings, and with D3 chose the arrangement, and but for magnetic metals and some other magnets set the film's thinning and inner displacements and each slab's far face, which DFT holds as they are. r²SCAN+rVV10 in our DFT code (PAW, 480 eV, dipole correction) relaxed up to 6 Å on each side of the interface, and the same atoms of each slab alone, for up to three pairs of endings. The values are those of the pair with the highest work of separation less the cost of its two cuts, which is the potential's less what the bare slabs gain in DFT. Band edges are those of the unstrained bulk crystals in HSE06, plus any spin–orbit shift from r²SCAN in VASP, lined up by the atoms' potentials in each slab's middle, and followed to the interface along any field there.", "check_against_measurements": {"summary": "The barriers were compared with published measurements on 249 pairs, whatever face was measured and with a pair's two barriers related by its measured gap, and were 0.45 eV off for electrons and 0.53 for holes (root mean square), with the largest misses on wide gaps. Their differences between two substrates under one metal beat predicting none, though for electrons only narrowly without the gaps of over 5 eV, but those between two metals on one substrate didn't: they were 0.44 eV off against 0.38, though 70% of those measured at 0.2 eV or more had the right sign. The works were compared with those of 62 pairs, mostly from liquid drops on ceramics or glass and then raised by 28% (the median by which the solid metals' calculated surface energies exceed their liquids' measured surface tensions), and were 0.76 J/m² too high on average, most of all on nitrides, SiC and diamond, and their differences were worse than predicting none (1.04 against 0.54 J/m²). The dipole is unchecked. Where two metals' barriers were calculated to differ by 0.65 eV or more, the measured difference was typically a third of that, so a ranking of metals is the calculation's, and may not hold in real contacts. The 25 electron barriers that were calculated at 0.6 eV or less, with 1.5 eV or more for holes, were 0.5 eV too low on average. About a fifth of the library was added after this comparison: most of its magnets, ordered alloys and semimetals, every crystal of over 24 atoms, and those with Pr, Nd or a noble gas. Eleven electron barriers with those metals, seven of them Cr's, were then 0.77 eV off, or 0.43 without Cr on BN, which was 2.2 eV too low. Three more were stopped unfinished.", "properties": {"electron barrier": {"bar": "missed, with an error in a change of substrate of 0.63 eV, against a bar of 0.40 and 1.31 for predicting no change", "least_change_taken_as_resolved": "0.65 eV"}, "hole barrier": {"bar": "missed, with an error in a change of substrate of 0.80 eV, against a bar of 0.40 and 1.71 for predicting no change", "least_change_taken_as_resolved": "0.8 eV"}}, "failed": {"a barrier's change between two metals on one substrate": "an error of 0.44 eV, against a bar of 0.40 and 0.38 for predicting no change", "work of separation": "an error in a change of 1.04 J/m², against a bar of 0.45 and 0.54 for predicting no change"}}, "known_limit": "Against measurements of liquid metals on crystals with a gap, this method's works of separation did worse than predicting no change. They are those of ideal, clean faces, and can be many times the measured ones, above all on diamond, SiC and nitrides. Our DFT code often warns that a k-mesh, which is shifted off Γ, lacks the crystal's symmetry. For 107 bulk crystals with that warning, the HSE06 gaps were within 0.1 eV of VASP's. Its effect on the slabs is untested.", "warnings": ["Nothing tests how far the two crystals would react in time, or whether this interface could be grown. Other faces, endings or oxygen contents can give very different values."], "substrate": {"formula": "K2S", "space_group": "Fm-3m", "lattice_lengths_A": [7.365, 7.365, 7.365], "face": "(111)", "cells_in_the_ending": 1, "outer_planes_before_relaxing": "K, S at 1.1 Å, K at 2.1 Å", "on_the_relaxed_bare_face": "each element's outermost atom lies at a depth of 0.0 Å for K and 1.0 Å for S", "hse06_gap_eV": 3.36, "r2scan_rvv10_gap_without_spin_orbit_coupling_eV": 2.68, "spin_orbit_coupling_included": false, "bare_ionisation_energy_eV": 3.83, "bare_electron_affinity_eV": 0.48}, "film": {"formula": "Co", "space_group": "Fm-3m", "lattice_lengths_A": [3.502, 3.502, 3.502], "face": "(111)", "cells_in_the_ending": 1, "outer_planes_before_relaxing": "Co, Co at 2.0 Å", "note": "The lattice lengths are the unstrained crystal's, and the bare levels the strained film's.", "bare_work_function_eV": 5.12}, "fit": "13 cells of Co(111) on 3 of K₂S(111), with [3-41] along [1-21], in 70.5 Å² and 123 atoms; the film is strained by +1.0% and +1.0% in the plane and −1.1% along its normal", "values": {"electron_barrier_eV": 2.65, "hole_barrier_eV": 0.71, "work_of_separation_J_per_m2": 0.41, "shortest_distance_across_A": 3.2, "interface_dipole_eV": 2.0}, "standard_errors": {}, "definitions": {"electron_barrier_eV": "The substrate's conduction edge less the Fermi level.", "hole_barrier_eV": "The Fermi level less the substrate's valence edge.", "work_of_separation_J_per_m2": "The energy to part the interface into two relaxed slabs, with the film still strained.", "shortest_distance_across_A": "The shortest distance between an atom of the substrate and one of the film.", "interface_dipole_eV": "How far joining raises the film's levels against the substrate's, from where a common vacuum level puts them."}, "search": ["the learned potential PET-MAD, with D3's dispersion, relaxed 32 placings, and has a work of separation of 0.53 J/m² for this one", "K₂S ends, before relaxing and in one cell of its face, in K, S at 1.1 Å, K at 2.1 Å", "the potential has no spin, and was given Ni in place of Co", "in the search, ferromagnetic Co kept its bulk's structure throughout"], "other_endings": [], "bonding": "shortest distance across 3.20 Å (Co–K, the film's atom first); contacts within 1.17 times their covalent radii and 0.7 Å of both atoms' shortest: Co–K 17.0 per nm² at 3.20–3.80 Å", "structure": {"cell_A": [[0.0, 9.021, 0.0], [-7.812, -4.51, 0.0], [0.0, 0.0, 46.08]], "symbols": "K S K K S K K S K K S K K S K K S K K S K K S K K S K K S K K S K K S K K S K K S K K S K Co Co Co Co Co Co Co Co Co Co Co Co Co Co Co Co Co Co Co Co Co Co Co Co Co Co Co Co Co Co Co Co Co Co Co Co Co Co Co Co Co Co Co Co Co Co Co Co Co Co Co Co Co Co Co Co Co Co Co Co Co Co Co Co Co Co Co Co Co Co Co Co Co Co Co Co Co Co", "substrate_atoms": 45, "positions_from_the_learned_potential_A": [[-2.6, 1.51, 6.97], [-5.2, 3.01, 8.02], [-7.8, -4.5, 9.1], [-5.21, 3.01, 11.22], [-7.81, 4.51, 12.27], [-2.6, 1.5, 13.33], [-7.81, 4.51, 15.45], [-2.6, 1.5, 16.52], [-5.21, 3.01, 17.58], [-2.6, 1.5, 19.71], [-5.21, 3.01, 20.77], [-0.0, 9.01, 21.88], [-5.2, 3.03, 24.05], [-5.21, 0.02, 24.97], [-2.59, 1.52, 26.12], [-5.2, -3.0, 6.97], [-7.81, -1.5, 8.02], [-2.59, 4.52, 9.1], [-0.0, 3.01, 11.22], [-2.6, 4.51, 12.27], [-5.21, -3.01, 13.33], [-2.6, 4.51, 15.45], [-5.21, 6.01, 16.52], [-7.81, -1.5, 17.58], [-5.21, 6.01, 19.71], [-7.81, -1.5, 20.77], [-2.6, 4.51, 21.88], [-7.81, -1.49, 24.03], [-7.81, -4.5, 24.99], [-5.21, -3.0, 26.12], [-7.81, 1.51, 6.97], [-2.6, -1.5, 8.02], [-5.2, 0.01, 9.1], [-2.61, -1.51, 11.22], [-5.21, -0.0, 12.27], [-0.0, 6.01, 13.33], [-5.21, -0.0, 15.45], [-7.81, 1.5, 16.52], [-2.6, 7.52, 17.58], [-7.81, 1.5, 19.71], [-2.6, 7.52, 20.77], [-5.2, -0.0, 21.88], [-2.6, -1.48, 24.08], [-2.6, 4.53, 24.99], [-7.81, 1.5, 26.12], [-3.6, 6.42, 39.11], [-4.6, 5.38, 37.11], [-5.0, -2.25, 35.11], [-3.6, 6.42, 33.11], [-4.6, 5.38, 31.11], [-5.0, -2.25, 29.11], [-1.2, 7.12, 39.11], [-2.2, 6.08, 37.11], [-2.6, 7.47, 35.11], [-1.2, 7.12, 33.11], [-2.2, 6.08, 31.11], [-2.6, 7.47, 29.11], [-1.8, 4.69, 39.11], [-2.8, 3.65, 37.11], [-3.2, 5.04, 35.11], [-1.8, 4.69, 33.11], [-2.8, 3.65, 31.11], [-3.2, 5.04, 29.11], [-6.6, 3.3, 39.11], [-7.61, 2.26, 37.11], [-0.19, 8.16, 35.11], [-6.6, 3.3, 33.11], [-7.61, 2.26, 31.11], [-0.19, 8.16, 29.11], [-7.2, 0.87, 39.11], [-0.39, 4.34, 37.11], [-0.79, 5.73, 35.11], [-7.2, 0.87, 33.11], [-0.39, 4.34, 31.11], [-0.79, 5.73, 29.11], [-7.81, -1.56, 39.11], [-0.99, 1.91, 37.11], [-1.4, 3.3, 35.11], [-7.81, -1.56, 33.11], [-0.99, 1.91, 31.11], [-1.4, 3.3, 29.11], [-4.2, 4.0, 39.11], [-5.2, 2.96, 37.11], [-5.6, 4.34, 35.11], [-4.2, 4.0, 33.11], [-5.2, 2.96, 31.11], [-5.6, 4.34, 29.11], [-4.8, 1.57, 39.11], [-5.8, 0.53, 37.11], [-6.2, 1.91, 35.11], [-4.8, 1.57, 33.11], [-5.8, 0.53, 31.11], [-6.2, 1.91, 29.11], [-5.4, -0.86, 39.11], [-6.4, -1.9, 37.11], [-6.8, -0.51, 35.11], [-5.4, -0.86, 33.11], [-6.4, -1.9, 31.11], [-6.8, -0.51, 29.11], [-6.0, -3.29, 39.11], [-7.0, 4.69, 37.11], [-7.4, -2.94, 35.11], [-6.0, -3.29, 33.11], [-7.0, 4.69, 31.11], [-7.4, -2.94, 29.11], [-2.4, 2.26, 39.11], [-3.4, 1.22, 37.11], [-3.8, 2.61, 35.11], [-2.4, 2.26, 33.11], [-3.4, 1.22, 31.11], [-3.8, 2.61, 29.11], [-3.0, -0.17, 39.11], [-4.0, -1.21, 37.11], [-4.4, 0.18, 35.11], [-3.0, -0.17, 33.11], [-4.0, -1.21, 31.11], [-4.4, 0.18, 29.11], [-0.59, 0.53, 39.11], [-1.6, -0.51, 37.11], [-2.0, 0.87, 35.11], [-0.59, 0.53, 33.11], [-1.6, -0.51, 31.11], [-2.0, 0.87, 29.11]], "relaxed_positions_A": [[-2.6, 1.51, 6.97], [-5.2, 3.01, 8.02], [-7.8, -4.5, 9.1], [-5.21, 3.01, 11.22], [-7.81, 4.51, 12.27], [-2.6, 1.5, 13.33], [-7.81, 4.51, 15.45], [-2.6, 1.5, 16.52], [-5.21, 3.01, 17.58], [-2.6, 1.5, 19.71], [-5.21, 3.01, 20.77], [-0.0, 9.02, 21.84], [-5.2, 3.02, 24.01], [-5.21, 0.01, 25.02], [-2.6, 1.52, 26.08], [-5.2, -3.0, 6.97], [-7.81, -1.5, 8.02], [-2.59, 4.52, 9.1], [-0.0, 3.01, 11.22], [-2.6, 4.51, 12.27], [-5.21, -3.01, 13.33], [-2.6, 4.51, 15.45], [-5.21, 6.01, 16.52], [-7.81, -1.5, 17.58], [-5.21, 6.01, 19.71], [-7.81, -1.5, 20.77], [-2.6, 4.51, 21.84], [-7.81, -1.49, 24.01], [-7.81, -4.5, 25.02], [-5.21, -2.99, 26.08], [-7.81, 1.51, 6.97], [-2.6, -1.5, 8.02], [-5.2, 0.01, 9.1], [-2.61, -1.51, 11.22], [-5.21, 0.0, 12.27], [0.0, 6.01, 13.33], [-5.21, 0.0, 15.45], [-7.81, 1.5, 16.52], [-2.6, 7.52, 17.58], [-7.81, 1.5, 19.71], [-2.6, 7.52, 20.77], [-5.21, 0.0, 21.84], [-2.6, -1.49, 24.03], [-2.6, 4.52, 25.02], [-7.81, 1.51, 26.08], [-3.58, 6.42, 39.11], [-4.58, 5.38, 37.11], [-4.98, -2.25, 35.11], [-3.59, 6.42, 33.11], [-4.6, 5.38, 31.08], [-5.01, -2.24, 29.18], [-1.17, 7.12, 39.11], [-2.18, 6.08, 37.11], [-2.58, 7.46, 35.11], [-1.19, 7.11, 33.11], [-2.21, 6.08, 31.08], [-2.61, 7.47, 29.14], [-1.78, 4.69, 39.11], [-2.78, 3.65, 37.11], [-3.18, 5.04, 35.11], [-1.78, 4.69, 33.11], [-2.8, 3.66, 31.07], [-3.2, 5.04, 29.11], [-6.58, 3.3, 39.11], [-7.58, 2.26, 37.11], [-0.17, 8.16, 35.11], [-6.59, 3.3, 33.11], [-7.61, 2.27, 31.08], [-0.2, 8.17, 29.12], [-7.18, 0.87, 39.11], [-0.37, 4.34, 37.11], [-0.77, 5.73, 35.11], [-7.19, 0.87, 33.11], [-0.39, 4.34, 31.08], [-0.8, 5.74, 29.18], [-7.78, -1.56, 39.11], [-0.97, 1.91, 37.11], [-1.37, 3.3, 35.11], [-7.79, -1.56, 33.11], [-1.0, 1.92, 31.08], [-1.4, 3.31, 29.14], [-4.18, 3.99, 39.11], [-5.18, 2.95, 37.11], [-5.58, 4.34, 35.11], [-4.19, 3.99, 33.11], [-5.21, 2.96, 31.09], [-5.61, 4.34, 29.16], [-4.78, 1.57, 39.11], [-5.78, 0.52, 37.11], [-6.18, 1.91, 35.11], [-4.79, 1.56, 33.11], [-5.8, 0.53, 31.07], [-6.21, 1.92, 29.16], [-5.38, -0.86, 39.11], [-6.38, -1.9, 37.11], [-6.78, -0.52, 35.11], [-5.39, -0.86, 33.11], [-6.41, -1.9, 31.08], [-6.81, -0.51, 29.14], [-5.98, -3.29, 39.11], [-6.98, 4.69, 37.11], [-7.38, -2.94, 35.11], [-5.99, -3.29, 33.11], [-7.01, 4.7, 31.07], [-7.41, -2.94, 29.14], [-2.38, 2.26, 39.11], [-3.38, 1.22, 37.11], [-3.78, 2.61, 35.11], [-2.39, 2.26, 33.11], [-3.41, 1.22, 31.08], [-3.81, 2.61, 29.16], [-2.98, -0.17, 39.11], [-3.98, -1.21, 37.11], [-4.38, 0.18, 35.11], [-2.98, -0.17, 33.11], [-4.0, -1.19, 31.08], [-4.41, 0.18, 29.11], [-0.57, 0.52, 39.11], [-1.58, -0.52, 37.11], [-1.98, 0.87, 35.11], [-0.58, 0.52, 33.11], [-1.59, -0.52, 31.08], [-2.01, 0.88, 29.18]], "largest_force_eV_per_A": 0.031}, "run_times": ["structure search with the learned potential PET-MAD and D3 (123 atoms): 97 s on 16 vCPUs (Intel Xeon).", "r²SCAN+rVV10 potentials and edges of a bulk crystal in our DFT code (3 atoms): 11 s on 16 vCPUs (AMD EPYC).", "HSE06 band edges of a bulk crystal in our DFT code (3 atoms): 8 s on 16 vCPUs (AMD EPYC).", "r²SCAN+rVV10 relaxation of a slab in our DFT code, 3 runs (45 to 123 atoms): 14 to 854 s each on 16 vCPUs (AMD EPYC).", "r²SCAN+rVV10 single point of a slab in our DFT code (123 atoms): 453 s on 60 vCPUs (AMD EPYC).", "r²SCAN+rVV10 single point of a slab in our DFT code, 2 runs (45 to 78 atoms): 33 to 90 s each on 16 vCPUs (AMD EPYC)."]}